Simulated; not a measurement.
{"material": "Fm-3m HfO₂(111) on Fm-3m Rb₂TeCl₆(111)", "family": "junctions of semiconductors and insulators", "design": {"substrate": "Rb2TeCl6", "film": "HfO2 Fm-3m", "fit": 1}, "method": "One abrupt interface between two stoichiometric slabs in vacuum, at 0 K, with the film strained to the substrate. Indices are on the axes of each space group's standard setting. Each crystal was relaxed beforehand in r²SCAN+rVV10 in VASP. The learned potential PET-MAD ranked its faces and endings, and with D3 chose the arrangement, and but for magnetic metals and some other magnets set the film's thinning and inner displacements and each slab's far face, which DFT holds as they are. r²SCAN+rVV10 in our DFT code (PAW, 480 eV, dipole correction) relaxed up to 6 Å on each side of the interface, and the same atoms of each slab alone, for up to three pairs of endings. The values are those of the pair with the highest work of separation less the cost of its two cuts, which is the potential's less what the bare slabs gain in DFT. Band edges are those of the unstrained bulk crystals in HSE06, plus any spin–orbit shift from r²SCAN in VASP, lined up by the atoms' potentials in each slab's middle, and followed to the interface along any field there.", "check_against_measurements": {"summary": "The valence offsets were compared with published measurements on 103 pairs, whatever face was measured, and the conduction offsets on 40, many of them derived from measured gaps. They were 0.91 and 0.93 eV off (root mean square). Half of the valence offsets were within 0.38 eV, but 19 missed by over 1 eV, and the worst by 3.9 eV. Sorted afterwards, those with a face that is said to be made neutral by a partly filled plane, or with a warning of a field, did no better than predicting no change, and those with a gap of over 6 eV were about 1.2 eV off. The work and the dipole are unchecked. About a fifth of the library was added after this comparison: most of its magnets, ordered alloys and semimetals, every crystal of over 24 atoms, and those with Pr, Nd or a noble gas.", "properties": {"valence offset": {"bar": "missed, with a mean error in a change of 0.92 eV, against a bar of 0.35 and 1.76 for predicting no change", "least_change_taken_as_resolved": "0.95 eV"}, "conduction offset": {"bar": "missed, with a mean error in a change of 0.70 eV, against a bar of 0.35 and 1.42 for predicting no change", "least_change_taken_as_resolved": "0.95 eV"}}}, "known_limit": "Our DFT code often warns that a k-mesh, which is shifted off Γ, lacks the crystal's symmetry. For 107 bulk crystals with that warning, the HSE06 gaps were within 0.1 eV of VASP's. Its effect on the slabs is untested.", "warnings": ["Nothing tests how far the two crystals would react in time, or whether this interface could be grown. Other faces, endings or oxygen contents can give very different values."], "substrate": {"formula": "Rb2TeCl6", "space_group": "Fm-3m", "lattice_lengths_A": [10.144, 10.144, 10.144], "face": "(111)", "cells_in_the_ending": 1, "outer_planes_before_relaxing": "RbCl₃, Te at 1.5 Å, RbCl₃ at 2.9 Å", "on_the_relaxed_bare_face": "each element's outermost atom lies at a depth of 0.0 Å for Cl, 0.3 Å for Rb and 1.4 Å for Te", "hse06_gap_eV": 3.07, "r2scan_rvv10_gap_without_spin_orbit_coupling_eV": 2.66, "spin_orbit_coupling_included": true, "bare_ionisation_energy_eV": 6.5, "bare_electron_affinity_eV": 3.42}, "film": {"formula": "HfO2", "space_group": "Fm-3m", "lattice_lengths_A": [5.038, 5.038, 5.038], "face": "(111)", "cells_in_the_ending": 1, "outer_planes_before_relaxing": "O, Hf at 0.7 Å, O at 1.5 Å, O at 2.9 Å", "on_the_relaxed_bare_face": "each element's outermost atom lies at a depth of 0.0 Å for O and 0.8 Å for Hf", "note": "The lattice lengths are the unstrained crystal's, and the bare levels the strained film's.", "hse06_gap_eV": 5.43, "r2scan_rvv10_gap_without_spin_orbit_coupling_eV": 4.29, "spin_orbit_coupling_included": true, "bare_ionisation_energy_eV": 7.82, "bare_electron_affinity_eV": 2.39}, "fit": "4 cells of HfO₂(111) on 1 of Rb₂TeCl₆(111), with [1-10] along [10-1], in 44.6 Å² and 120 atoms; the film is strained by +0.7% and +0.7% in the plane and −0.6% along its normal", "values": {"valence_offset_eV": -0.41, "conduction_offset_eV": 1.95, "work_of_separation_J_per_m2": 0.39, "shortest_distance_across_A": 2.91, "interface_dipole_eV": 0.91, "alignment": "straddling (type I), with the lower conduction edge in Rb₂TeCl₆ and the higher valence edge in Rb₂TeCl₆"}, "standard_errors": {}, "definitions": {"valence_offset_eV": "The film's valence edge less the substrate's.", "conduction_offset_eV": "The film's conduction edge less the substrate's.", "work_of_separation_J_per_m2": "The energy to part the interface into two relaxed slabs, with the film still strained.", "shortest_distance_across_A": "The shortest distance between an atom of the substrate and one of the film.", "interface_dipole_eV": "How far joining raises the film's levels against the substrate's, from where a common vacuum level puts them."}, "search": ["the learned potential PET-MAD, with D3's dispersion, relaxed 32 placings, and has a work of separation of 0.42 J/m² for this one", "Rb₂TeCl₆ ends, before relaxing and in one cell of its face, in RbCl₃, Te at 1.5 Å, RbCl₃ at 2.9 Å", "HfO₂ ends, before relaxing and in one cell of its face, in O, Hf at 0.7 Å, O at 1.5 Å, O at 2.9 Å"], "other_endings": [], "bonding": "shortest distance across 2.91 Å (O–Rb, the film's atom first); contacts within 1.17 times their covalent radii and 0.7 Å of both atoms' shortest: O–Rb 2.2 per nm² at 2.91 Å, Hf–Cl 2.2 per nm² at 3.07 Å, Hf–Rb 2.2 per nm² at 3.55 Å", "structure": {"cell_A": [[7.173, 0.0, 0.0], [-3.586, 6.212, 0.0], [0.0, 0.0, 56.0]], "symbols": "Cl Cl Cl Rb Te Rb Cl Cl Cl Cl Cl Cl Rb Te Rb Cl Cl Cl Cl Cl Cl Rb Te Rb Cl Cl Cl Cl Cl Cl Rb Te Rb Cl Cl Cl O Hf O O Hf O O Hf O O Hf O O Hf O O Hf O O Hf O O Hf O O Hf O O Hf O O Hf O O Hf O O Hf O O Hf O O Hf O O Hf O O Hf O O Hf O O Hf O O Hf O O Hf O O Hf O O Hf O O Hf O O Hf O O Hf O O Hf O O Hf O", "substrate_atoms": 36, "positions_from_the_learned_potential_A": [[5.35, 1.06, 7.08], [3.59, 4.11, 7.06], [1.83, 1.06, 7.07], [0.0, 4.14, 7.34], [0.01, 0.0, 8.48], [3.59, 2.07, 10.06], [-1.8, 5.18, 10.01], [0.0, 2.05, 10.01], [1.81, 5.18, 10.01], [1.79, 3.11, 12.95], [0.0, 6.21, 12.95], [-1.79, 3.11, 12.95], [3.59, 6.21, 12.96], [3.59, 2.07, 14.42], [-0.0, 4.14, 15.88], [5.38, 1.03, 15.89], [3.59, 4.14, 15.89], [1.79, 1.03, 15.89], [-1.8, 5.18, 18.81], [-0.0, 2.07, 18.81], [1.8, 5.18, 18.81], [3.59, 2.07, 18.81], [-0.0, 4.14, 20.28], [3.59, 6.21, 21.74], [1.8, 3.1, 21.74], [3.59, 0.0, 21.74], [5.38, 3.1, 21.74], [5.46, 1.1, 24.75], [3.53, 4.21, 24.62], [1.78, 1.02, 24.74], [0.0, 4.15, 24.59], [3.59, 6.16, 26.25], [3.55, 2.1, 27.37], [-1.73, 4.92, 27.5], [0.07, 1.95, 27.84], [1.68, 5.12, 27.53], [1.83, 0.71, 48.94], [0.04, 1.74, 48.15], [3.63, 5.89, 47.43], [0.04, 1.75, 46.03], [3.62, 5.89, 45.3], [1.83, 0.71, 44.58], [3.63, 5.89, 43.12], [1.83, 0.71, 42.4], [0.04, 1.75, 41.68], [1.83, 0.71, 40.22], [0.04, 1.75, 39.51], [3.63, 5.89, 38.79], [0.04, 1.75, 37.34], [3.63, 5.89, 36.62], [1.83, 0.71, 35.9], [3.69, 5.82, 34.41], [1.84, 0.7, 33.7], [-0.06, 1.73, 33.06], [1.76, 0.96, 31.58], [-0.06, 1.67, 30.85], [3.72, 5.81, 30.11], [5.42, 0.71, 48.94], [3.62, 1.74, 48.15], [0.04, 5.89, 47.43], [3.63, 1.75, 46.03], [0.03, 5.89, 45.3], [5.42, 0.71, 44.58], [0.04, 5.89, 43.12], [5.42, 0.71, 42.4], [3.63, 1.75, 41.68], [5.42, 0.71, 40.22], [3.63, 1.75, 39.51], [0.04, 5.89, 38.79], [3.63, 1.75, 37.34], [0.04, 5.89, 36.62], [5.42, 0.71, 35.9], [-0.01, 5.86, 34.49], [5.41, 0.68, 33.71], [3.69, 1.66, 33.01], [5.47, 0.69, 31.49], [3.61, 1.79, 30.91], [-0.04, 5.92, 30.15], [0.04, 3.82, 48.94], [-1.76, 4.85, 48.15], [5.42, 2.78, 47.43], [-1.75, 4.85, 46.03], [5.41, 2.78, 45.3], [0.04, 3.82, 44.58], [5.42, 2.78, 43.12], [0.04, 3.82, 42.4], [-1.75, 4.85, 41.68], [0.04, 3.82, 40.22], [-1.75, 4.85, 39.51], [5.42, 2.78, 38.79], [-1.75, 4.85, 37.34], [5.42, 2.78, 36.62], [0.04, 3.82, 35.9], [5.39, 2.88, 34.44], [0.04, 3.82, 33.68], [-1.6, 4.91, 32.81], [0.23, 3.65, 31.48], [-1.71, 4.86, 30.75], [5.36, 2.86, 30.11], [3.63, 3.82, 48.94], [1.83, 4.85, 48.15], [1.83, 2.78, 47.43], [1.83, 4.85, 46.03], [1.83, 2.78, 45.3], [3.63, 3.82, 44.58], [1.83, 2.78, 43.12], [3.63, 3.82, 42.4], [1.83, 4.85, 41.68], [3.63, 3.82, 40.22], [1.83, 4.85, 39.51], [1.83, 2.78, 38.79], [1.83, 4.85, 37.34], [1.83, 2.78, 36.62], [3.63, 3.82, 35.9], [1.86, 2.78, 34.38], [3.63, 3.81, 33.76], [1.76, 4.93, 32.99], [3.58, 3.81, 31.72], [1.93, 4.75, 30.81], [2.24, 2.92, 29.83]], "relaxed_positions_A": [[5.35, 1.06, 7.08], [3.59, 4.11, 7.06], [1.83, 1.06, 7.07], [0.0, 4.14, 7.34], [0.01, 0.0, 8.48], [3.59, 2.07, 10.06], [-1.8, 5.18, 10.01], [0.0, 2.05, 10.01], [1.81, 5.18, 10.01], [1.79, 3.11, 12.95], [0.0, 6.21, 12.95], [-1.79, 3.11, 12.95], [3.59, 6.21, 12.96], [3.59, 2.07, 14.42], [0.0, 4.14, 15.88], [5.38, 1.03, 15.89], [3.59, 4.14, 15.89], [1.79, 1.03, 15.89], [-1.8, 5.18, 18.81], [0.0, 2.07, 18.81], [1.8, 5.18, 18.81], [3.59, 2.07, 18.81], [0.0, 4.14, 20.28], [3.59, 6.21, 21.74], [1.8, 3.1, 21.74], [3.59, 0.0, 21.74], [5.38, 3.1, 21.74], [5.44, 1.11, 24.73], [3.52, 4.2, 24.61], [1.79, 1.02, 24.72], [-0.0, 4.15, 24.63], [3.59, 6.16, 26.22], [3.55, 2.12, 27.37], [-1.74, 4.94, 27.48], [0.07, 1.96, 27.8], [1.68, 5.13, 27.52], [1.84, 0.71, 48.94], [0.04, 1.74, 48.15], [3.63, 5.88, 47.43], [0.04, 1.74, 46.03], [3.62, 5.88, 45.3], [1.84, 0.71, 44.58], [3.63, 5.88, 43.11], [1.83, 0.71, 42.4], [0.04, 1.74, 41.68], [1.83, 0.71, 40.22], [0.04, 1.74, 39.51], [3.63, 5.88, 38.79], [0.04, 1.74, 37.33], [3.63, 5.88, 36.62], [1.83, 0.71, 35.9], [3.69, 5.82, 34.41], [1.85, 0.7, 33.7], [-0.05, 1.72, 33.06], [1.77, 0.95, 31.58], [-0.06, 1.67, 30.85], [3.72, 5.81, 30.1], [5.42, 0.71, 48.94], [3.63, 1.74, 48.15], [0.04, 5.88, 47.43], [3.63, 1.74, 46.03], [0.04, 5.88, 45.3], [5.42, 0.71, 44.58], [0.04, 5.88, 43.11], [5.42, 0.71, 42.4], [3.63, 1.74, 41.68], [5.42, 0.71, 40.22], [3.63, 1.74, 39.51], [0.04, 5.88, 38.79], [3.63, 1.74, 37.33], [0.04, 5.88, 36.62], [5.42, 0.71, 35.9], [-0.01, 5.86, 34.49], [5.41, 0.68, 33.71], [3.69, 1.66, 33.01], [5.47, 0.7, 31.49], [3.61, 1.78, 30.9], [-0.03, 5.91, 30.15], [0.04, 3.81, 48.94], [-1.75, 4.84, 48.15], [5.42, 2.78, 47.43], [-1.75, 4.85, 46.03], [5.42, 2.78, 45.3], [0.04, 3.81, 44.58], [5.42, 2.78, 43.11], [0.04, 3.81, 42.4], [-1.75, 4.85, 41.68], [0.04, 3.81, 40.22], [-1.75, 4.85, 39.51], [5.42, 2.78, 38.79], [-1.75, 4.85, 37.33], [5.42, 2.78, 36.62], [0.04, 3.81, 35.9], [5.39, 2.87, 34.43], [0.05, 3.82, 33.67], [-1.61, 4.9, 32.82], [0.23, 3.65, 31.48], [-1.71, 4.86, 30.75], [5.36, 2.85, 30.1], [3.63, 3.81, 48.94], [1.83, 4.84, 48.15], [1.84, 2.78, 47.43], [1.84, 4.85, 46.03], [1.83, 2.78, 45.3], [3.63, 3.81, 44.58], [1.83, 2.78, 43.11], [3.63, 3.81, 42.4], [1.83, 4.85, 41.68], [3.63, 3.81, 40.22], [1.83, 4.85, 39.51], [1.83, 2.78, 38.79], [1.83, 4.85, 37.33], [1.83, 2.78, 36.62], [3.63, 3.81, 35.9], [1.87, 2.78, 34.37], [3.63, 3.8, 33.75], [1.77, 4.92, 32.99], [3.58, 3.8, 31.71], [1.92, 4.75, 30.81], [2.23, 2.91, 29.83]], "largest_force_eV_per_A": 0.045}, "run_times": ["structure search with the learned potential PET-MAD and D3 (120 atoms): 313 s on 16 vCPUs (AMD EPYC).", "r²SCAN+rVV10 potentials and edges of a bulk crystal in our DFT code, 2 runs (3 to 9 atoms): 5 to 7 s each on 16 vCPUs (AMD EPYC, Intel Xeon).", "HSE06 band edges of a bulk crystal in our DFT code, 2 runs (3 to 9 atoms): 7 to 8 s each on 16 vCPUs (AMD EPYC, Intel Xeon).", "r²SCAN+rVV10 relaxation of a slab in our DFT code, 3 runs (36 to 120 atoms): 113 to 265 s each on 16 vCPUs (AMD EPYC, Intel Xeon).", "r²SCAN+rVV10 single point of a slab in our DFT code, 3 runs (36 to 120 atoms): 80 to 243 s each on 16 vCPUs (Intel Xeon)."]}